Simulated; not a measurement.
{"series": "Adsorption of the hydrogen halides on hydroxylated bixbyite In₂O₃(111), with 3.4 bridging OH per nm², beyond DFT", "what_changes": "the halogen", "about": "These values are gathered from the members' own records, and the series may have further members that aren't given here. A pair of members is compared in the methods that have both. The methods disagree on it if two put it in opposite orders, each by more than any stated margin, and it's otherwise too close to tell if one is within that margin. Signs are counted likewise. A percentage is null where the mean size is within the margin. Agreement between methods doesn't show that they're right.", "quantities": [{"quantity": "adsorption energy, in eV", "methods_and_checks": ["Plane-wave PAW DFT, with one adsorbate in a periodic slab's cell. A learned potential proposed the poses, r²SCAN+rVV10 relaxed the best, and the other functionals took its lowest structure, which they relaxed again on metals and left as it was elsewhere, so another form may be lower in them. Each value is for the lowest structure found in which the adsorbate stays whole, counted from the clean slab and the free adsorbate, and is negative for binding. A member that reacted in every start, or in effect in its lowest structure, is missing. Reactions weren't searched for and no barrier was calculated, so a member with no remark on a lower product may be only metastable too. Members can also differ in their cell, as each one's coverage shows, and unlike surfaces in their slab's thickness and in how fully they're ended. The methods beyond DFT are single points on r²SCAN+rVV10's structures. The RPA takes the whole slab and PBEsol's orbitals, and rSE adds renormalised single excitations. A CCSD(T)-corrected value is RPA+rSE's on the slab, or failing that r²SCAN+rVV10's, plus CCSD(T)'s difference from it on a capped cluster."], "members": [{"member": "HF", "note": "0.6 per nm²; hydrogen-bonded; the search also met a lower product of a reaction, at -1.57 eV in r²SCAN+rVV10; in r²SCAN+rVV10 its class is unchecked against measurements; in RPA+rSE its class is unchecked against measurements", "RPA+rSE": -0.92, "RPA": -0.76, "r²SCAN+rVV10": -1.03, "rev-vdW-DF2": -0.93, "RPBE-D3": -0.85, "HSE06-D3": -0.96, "ωB97M-V": -0.92}, {"member": "HCl", "note": "0.6 per nm²; no bond to the surface; the search also met a lower product of a reaction, at -2.00 eV in r²SCAN+rVV10; in r²SCAN+rVV10 its class is unchecked against measurements; in RPA+rSE its class is unchecked against measurements", "RPA+rSE": -0.25, "RPA": -0.17, "r²SCAN+rVV10": -0.26, "rev-vdW-DF2": -0.22, "RPBE-D3": -0.24, "HSE06-D3": -0.27, "ωB97M-V": -0.25}], "agreement": {"margin": 0.05, "all methods": {"on_each_member's_sign": {"agree": 2, "disagree": 0}, "on_each_pair's_order": {"agree": 1, "disagree": 0}}, "RPA against RPA+rSE": {"on_each_member's_sign": {"agree": 2, "disagree": 0}, "on_each_pair's_order": {"agree": 1, "disagree": 0}, "mean_difference": 0.12, "mean_absolute_difference_as_percent_of_the_mean_size": 20.5, "mean_absolute_difference_in_changes_between_members_as_percent_of_their_mean_size": 11.9}, "r²SCAN+rVV10 against RPA+rSE": {"on_each_member's_sign": {"agree": 2, "disagree": 0}, "on_each_pair's_order": {"agree": 1, "disagree": 0}, "mean_difference": -0.06, "mean_absolute_difference_as_percent_of_the_mean_size": 10.3, "mean_absolute_difference_in_changes_between_members_as_percent_of_their_mean_size": 14.9}, "rev-vdW-DF2 against RPA+rSE": {"on_each_member's_sign": {"agree": 2, "disagree": 0}, "on_each_pair's_order": {"agree": 1, "disagree": 0}, "mean_difference": 0.01, "mean_absolute_difference_as_percent_of_the_mean_size": 3.4, "mean_absolute_difference_in_changes_between_members_as_percent_of_their_mean_size": 6.0}, "RPBE-D3 against RPA+rSE": {"on_each_member's_sign": {"agree": 2, "disagree": 0}, "on_each_pair's_order": {"agree": 1, "disagree": 0}, "mean_difference": 0.04, "mean_absolute_difference_as_percent_of_the_mean_size": 6.8, "mean_absolute_difference_in_changes_between_members_as_percent_of_their_mean_size": 9.0}, "HSE06-D3 against RPA+rSE": {"on_each_member's_sign": {"agree": 2, "disagree": 0}, "on_each_pair's_order": {"agree": 1, "disagree": 0}, "mean_difference": -0.03, "mean_absolute_difference_as_percent_of_the_mean_size": 5.1, "mean_absolute_difference_in_changes_between_members_as_percent_of_their_mean_size": 3.0}, "ωB97M-V against RPA+rSE": {"on_each_member's_sign": {"agree": 2, "disagree": 0}, "on_each_pair's_order": {"agree": 1, "disagree": 0}, "mean_difference": 0.0, "mean_absolute_difference_as_percent_of_the_mean_size": 0.0, "mean_absolute_difference_in_changes_between_members_as_percent_of_their_mean_size": 0.0}}}]}